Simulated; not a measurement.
{"formula": "PtSbAs", "space_group": "P2_13", "property": "infrared spectrum", "method": {"name": "r²SCAN, from the harmonic vibrations at Γ and the Born charges", "program": "dft", "known_error": "In our tests of r²SCAN on 200 measured infrared and Raman lines of 41 crystals, half of the frequencies were within 1.6% and nine in ten within 7%, soft ones worst, but no intensity was compared with a measurement."}, "notes": ["By symmetry, the optical modes are 3A + 3E, seen in Raman spectra alone; and 8T, seen in both Raman and infrared spectra.", "Only a few kinds of bond are examined in naming a mode's motion, so it may also stretch others.", "The lines are at their harmonic, transverse frequencies. Stability away from Γ wasn't calculated. Intensities are areas, averaged over directions and for a mole of the formula as it's written. A relative one has the largest as 100, and is null where symmetry forbids the line. Only the main shares of the kinetic energy are given.", "The values leave out spin–orbit coupling."], "caution": "Some of these results are doubtful; see the notes after them.", "values": {"infrared_active_lines": 8, "strongest_line_cm-1": null}, "structure": {"cell": {"a": 6.26}, "sites": [["Pt", "4a", 0.0088, 0.0088, 0.0088], ["Sb", "4a", 0.3801, 0.3801, 0.3801], ["As", "4a", 0.621, 0.621, 0.621]], "relaxed_in": "r²SCAN", "starting_structure": "a guess, made by putting other elements into another crystal's structure, and relaxing or resizing it with learned potentials"}, "ground_state": {"method": "r²SCAN", "program": "dft", "energy_above_hull_meV_per_atom": 19, "magnetic_order": "none"}, "notes_on_the_results": {"notes": ["In r²SCAN the gap is only 0.14 eV, under the 0.3 eV that we ask of an infrared spectrum. So the spectrum's numbers are only as calculated, and none but the number of lines counts as a value.", "The second strongest line, at 148 cm⁻¹, is 96% as strong as the strongest, so a small error could make them change places.", "The Born charges, as means over directions and each element's atoms, are −4.14 for Pt, 2.79 for Sb and 1.34 for As. A line's dipole needn't follow from the mean Born charges, since their principal values run from −5.56 to −3.43 for Pt and from 1.05 to 1.92 for As. A flat surface's strongest phonon polariton, at which the permittivity is −1, lies at 222 cm⁻¹.", "The remaining notes are on the crystal's structure and ground state.", "Without spin–orbit coupling, a narrow gap in r²SCAN of a compound of Sb, Te, Hg or Tl can be too wide as well as too narrow."]}, "run_times": {"this_property": ["r²SCAN DFPT Γ-point phonons, permittivity and Born charges with their ground state (12 atoms, 250 k-points, 1,458-point k-mesh for the density and further k-points of its own for the field's response): 2.4 min on 16 vCPUs (AMD EPYC)."]}}